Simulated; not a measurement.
{"property": "how strain changes a point defect's energies", "host": "bixbyite Sc2O3", "formula": "Sc2O3", "defect": "Zr on a site of Sc", "symbol": "Zr_Sc", "method": "Plane-wave PAW DFT, in a supercell of 160 sites with one k-point away from Γ, Gaussian smearing of 0.01 eV and no symmetry, at 0 K and without vibrations, dispersion or spin–orbit coupling. Each charge starts from its own lowest site, structure and spin, which a search of many sites, rebonded shapes and random moves had found in r²SCAN and HSE06, without strain and with an older build. HSE06 relaxed the atoms to 0.005 eV/Å without strain, and to 0.01 at each strain of the series. DD-r²SCAN and r²SCAN each moved the atoms again, without strain. Each method has its own lattice and elastic constants, and its cutoff's middle is 510 eV in HSE06, 570 eV in DD-r²SCAN and 570 eV in r²SCAN. DD-r²SCAN is a dielectric-dependent global hybrid on r²SCAN, whose 23.5% of exact exchange is the inverse of r²SCAN's optical permittivity. Each relaxed cell was searched for lower electronic states. A strained one starts from the unstrained structure and magnetic order, so another form may come lower under strain. Dipoles come from the stress less the perfect supercell's, averaged over the defect's own symmetry. Charged formation energies have Kumagai and Oba's correction, with r²SCAN's static permittivity and its slope in the strain. Their dipoles take the band edge's own slope, in place of the program's estimated offset.", "known_error": "Against measurements, and as a share of their mean size, HSE06 missed the volumes of 12 dopants in Si, Ge, GaAs and diamond by 20% on average, the pressure shifts of 16 levels in Si, Ge, GaAs and InP by 19%, and the traceless dipoles of 6 defects in Si and diamond by 26%, with every clear sign right. Most of those levels' shifts are largely the band's own. No other host was checked, and so no oxide or nitride.", "definitions": "Strain and stress are positive in tension. The conventional cell's a lies along x and its b in the plane of x and y, and tensors are listed as xx, yy, zz, yz, xz and xy. The elastic dipole is minus the formation energy's slope in the strain, with the atoms' chemical potentials fixed. The relaxation volume is that energy's slope in the pressure, where 1 Å³ is 6.24 meV/GPa. It's the crystal's change of volume at a fixed number of sites. An atom's listed neighbours are only its nearest, and may leave out bonds that are over about a tenth longer. A charged defect's values depend on where its electrons go, and have the Fermi level tied to the valence band's top unless they name the conduction band. Where a strain splits either edge, dipoles and slopes take its mean, while the series takes the highest valence state and the lowest conduction one. Under biaxial strain the crystal is a film on the named plane with a free face, and under uniaxial stress a bar along the named direction with free sides, both by linear elasticity. Slopes are for the printed orientation under each equivalent plane or direction. The series takes at each sign the one that lowers the energy most, as if the defect could turn. Each charge is oriented and turned by itself, so the difference of two charges' printed slopes needn't be a level's. The values hold only for the printed form and its copies under the host's symmetry. Any form on an unlike site or along an unlike bond wasn't strained, though it can lie close in energy and have slopes of the other sign.", "notes": [], "host_crystal": {"space_group": "Ia-3", "a_b_c_Å": {"HSE06": [9.825, 9.825, 9.825], "DD-r²SCAN": [9.799, 9.799, 9.799], "r²SCAN": [9.834, 9.834, 9.834]}, "volume_per_atom_Å3": {"HSE06": 11.85, "DD-r²SCAN": 11.76, "r²SCAN": 11.89}, "bulk_modulus_GPa": {"HSE06": 182, "DD-r²SCAN": 192, "r²SCAN": 182}, "elastic_constants_in_HSE06_GPa": {"C11": 292, "C12": 128, "C44": 95}, "band_gap_eV": {"HSE06": 5.71, "DD-r²SCAN": 6.73, "r²SCAN": 4.44}, "gap_under_pressure_meV_per_GPa": {"HSE06": 8.1, "DD-r²SCAN": 8.1, "r²SCAN": 8.3}, "dipole_to_add_per_unit_charge_for_the_conduction_band_in_HSE06_eV": [1.5, 1.5, 1.5, 0.0, 0.0, 0.0]}, "states": [{"charge": 1, "net_spin_μB": 0, "structure_in_HSE06": {"point_group_within_0.1_Å": "2", "in_words": "One Zr has 6 O at 2.07 to 2.14 Å, and lies on a site of Sc, which in the perfect crystal has 6 neighbours at a mean 2.12 Å.", "nearest_atoms_Å": ["Zr 0.00 0.00 0.00", "O -1.52 1.06 0.92", "O -1.52 -1.06 -0.92", "O 0.69 -1.49 1.27", "O 0.69 1.49 -1.27", "O 1.14 1.16 1.39", "O 1.14 -1.16 -1.39"]}, "Bader_charges_and_volumes_in_HSE06": "Zr +2.68 e and 10.2 Å³; the perfect host's O -1.43 e and 14.1 Å³; the perfect host's Sc +2.14 e and 8.4 Å³", "elastic_dipole_eV": {"HSE06": [2.0, 2.1, 1.7, 0.1, 0.0, 0.0], "DD-r²SCAN": [2.2, 2.3, 1.9, 0.2, 0.0, 0.0], "r²SCAN": [2.3, 2.4, 2.1, 0.2, 0.0, 0.0]}, "relaxation_volume_Å3": {"HSE06": 1.7, "DD-r²SCAN": 1.8, "r²SCAN": 2.0}, "relaxation_volume_with_the_Fermi_level_at_the_conduction_band_Å3": {"HSE06": 3.0, "DD-r²SCAN": 3.1, "r²SCAN": 3.3}, "slopes_of_the_formation_energy": {"meV_per_%_of_biaxial_strain": {"(0 0 1)": {"HSE06": -26, "DD-r²SCAN": -28, "r²SCAN": -29}, "(0 1 0)": {"HSE06": -19, "DD-r²SCAN": -20, "r²SCAN": -22}, "(1 0 0)": {"HSE06": -21, "DD-r²SCAN": -23, "r²SCAN": -24}}, "meV_per_%_of_strain_under_uniaxial_stress": {"[1 1 0], [1 -1 0], [0 1 1]": {"HSE06": -10, "DD-r²SCAN": -11, "r²SCAN": -11}, "[1 0 -1], [1 0 1], [0 1 -1]": {"HSE06": -7, "DD-r²SCAN": -7, "r²SCAN": -8}}}}, {"charge": -1, "net_spin_μB": 0, "structure_in_HSE06": {"point_group_within_0.1_Å": "1", "in_words": "One Zr has 5 O at 2.07 to 2.22 Å and 1 O at 2.38 Å, and lies 0.26 Å from a site of Sc, which in the perfect crystal has 6 neighbours at a mean 2.12 Å.", "nearest_atoms_Å": ["Zr 0.00 0.00 0.00", "O 1.40 -1.39 0.63", "O 1.42 0.89 -1.23", "O -0.97 1.47 1.12", "O -1.24 -1.27 1.22", "O -1.24 1.02 -1.53", "O -0.80 -1.69 -1.48"]}, "Bader_charges_and_volumes_in_HSE06": "Zr +1.99 e and 14.5 Å³", "elastic_dipole_eV": {"HSE06": [7.0, 7.5, 7.0, 0.9, 0.5, -2.1], "DD-r²SCAN": [7.3, 7.8, 7.2, 0.9, 0.4, -2.1], "r²SCAN": [7.0, 7.5, 7.0, 0.9, 0.5, -2.1]}, "relaxation_volume_Å3": {"HSE06": 6.3, "DD-r²SCAN": 6.2, "r²SCAN": 6.3}, "relaxation_volume_with_the_Fermi_level_at_the_conduction_band_Å3": {"HSE06": 5.0, "DD-r²SCAN": 4.9, "r²SCAN": 5.0}, "slopes_of_the_formation_energy": {"meV_per_%_of_biaxial_strain": {"(0 0 1)": {"HSE06": -85, "DD-r²SCAN": -86, "r²SCAN": -83}, "(0 1 0)": {"HSE06": -74, "DD-r²SCAN": -75, "r²SCAN": -73}, "(1 0 0)": {"HSE06": -83, "DD-r²SCAN": -85, "r²SCAN": -82}}, "meV_per_%_of_strain_under_uniaxial_stress": {"[1 1 0]": {"HSE06": -7, "DD-r²SCAN": -7, "r²SCAN": -6}, "[1 -1 0]": {"HSE06": -58, "DD-r²SCAN": -59, "r²SCAN": -57}, "[1 0 -1]": {"HSE06": -22, "DD-r²SCAN": -24, "r²SCAN": -22}, "[1 0 1]": {"HSE06": -34, "DD-r²SCAN": -34, "r²SCAN": -34}, "[0 1 -1]": {"HSE06": -20, "DD-r²SCAN": -22, "r²SCAN": -20}, "[0 1 1]": {"HSE06": -44, "DD-r²SCAN": -44, "r²SCAN": -42}}}}], "levels": [{"transition": "(+1/-1)", "above_the_valence_band_eV": {"HSE06": 5.22, "DD-r²SCAN": 5.84, "r²SCAN": 4.38}, "growth_of_its_distance_from_the_valence_band_meV_per_GPa": {"HSE06": 14, "DD-r²SCAN": 14, "r²SCAN": 13}, "growth_of_its_distance_from_the_conduction_band_meV_per_GPa": {"HSE06": -6, "DD-r²SCAN": -6, "r²SCAN": -5}}], "agreement_of_the_methods": "Each of the defect's volumes and slopes has 3 methods. Of the 19 that aren't close to zero, they agree on every sign, and their range is a median 7% of the largest size. They agree on the order of the charges' volumes.", "series_in_HSE06": {"hydrostatic_pressure": {"volume_change_%": [-1.5, 0.0, 1.5], "pressure_GPa": [2.83, 0.0, -2.64], "band_gap_eV": [5.734, 5.712, 5.69], "charge_+1": {"change_in_formation_energy_meV": [31, 0, -28], "the_same_at_the_conduction_band_meV": [53, 0, -50], "mean_distance_from_Zr_to_its_6_nearest_O_Å": [2.086, 2.093, 2.101]}, "charge_-1": {"change_in_formation_energy_meV": [108, 0, -108], "mean_distance_from_Zr_to_its_5_nearest_O_Å": [2.114, 2.121, 2.128]}, "(+1/-1)_above_the_valence_band_eV": [5.262, 5.223, 5.183]}, "biaxial_strain_on_(0 0 1)_unless_another_is_named": {"strain_%": [-2.0, -1.0, 0.0, 1.0, 2.0], "stress_GPa": [-6.55, -3.17, 0.0, 2.97, 5.76], "volume_change_per_unit_strain": 1.13, "band_gap_eV": [5.673, 5.697, 5.712, 5.649, 5.582], "rise_of_the_valence_top_beyond_its_mean_slope_meV": [67, 31, 0, 46, 92], "charge_+1": {"plane": ["(0 1 0)", "(0 1 0)", null, "(0 0 1)", "(0 0 1)"], "change_in_formation_energy_meV": [110, 51, 0, 20, 43], "the_same_at_the_conduction_band_meV": [71, 36, 0, -43, -87], "mean_distance_from_Zr_to_its_6_nearest_O_Å": [2.082, 2.088, 2.093, 2.099, 2.104]}, "charge_-1": {"plane": ["(0 1 0)", "(0 1 0)", null, "(0 0 1)", "(0 0 1)"], "change_in_formation_energy_meV": [91, 46, 0, -129, -253], "mean_distance_from_Zr_to_its_5_nearest_O_Å": [2.113, 2.117, 2.121, 2.126, 2.132]}, "(+1/-1)_above_the_valence_band_eV": [5.213, 5.22, 5.223, 5.149, 5.075]}, "uniaxial_stress_along_[1 1 0]_unless_another_is_named": {"strain_%": [-1.0, 0.0, 1.0], "stress_GPa": [-2.39, 0.0, 2.29], "volume_change_per_unit_strain": 0.43, "band_gap_eV": [5.704, 5.712, 5.688], "rise_of_the_valence_top_beyond_its_mean_slope_meV": [15, 0, 18], "charge_+1": {"direction": ["[0 1 -1]", null, "[1 1 0]"], "change_in_formation_energy_meV": [22, 0, 8], "the_same_at_the_conduction_band_meV": [13, 0, -16], "mean_distance_from_Zr_to_its_6_nearest_O_Å": [2.092, 2.093, 2.095]}, "charge_-1": {"direction": ["[1 1 0]", null, "[1 -1 0]"], "change_in_formation_energy_meV": [-8, 0, -74], "mean_distance_from_Zr_to_its_5_nearest_O_Å": [2.121, 2.121, 2.125]}, "(+1/-1)_above_the_valence_band_eV": [5.208, 5.223, 5.182]}}, "run_times": ["HSE06 relaxation and search for lower states of the perfect supercell, in the DFT code (160 atoms): 33 s on one H200.", "HSE06 relaxation and search for lower states, in the DFT code, 2 runs (160 atoms): 35 to 67 s each on one H100.", "HSE06 relaxations and searches for lower states under strain of the perfect supercell, in the DFT code, 6 runs (160 atoms): 65 to 115 s each on one H200.", "HSE06 relaxations and searches for lower states under strain, in the DFT code, 2 runs (160 atoms): 221 to 320 s each on one H100.", "DD-r²SCAN relaxation and search for lower states of the perfect supercell, in the DFT code (160 atoms): 51 s on one H200.", "DD-r²SCAN relaxation and search for lower states, in the DFT code, 2 runs (160 atoms): 49 to 82 s each on one H100.", "r²SCAN relaxation and search for lower states of the perfect supercell, in the DFT code (160 atoms): 311 s on 8 vCPUs (AMD EPYC).", "r²SCAN relaxation and search for lower states, in the DFT code, 2 runs (160 atoms): 333 to 650 s each on 8 vCPUs (Intel Xeon)."]}